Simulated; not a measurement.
{"formula": "SrAl2Ge2O8", "space_group": "C2/c", "property": "Bader charges", "method": {"name": "r²SCAN, with Bader's analysis of the density", "program": "our DFT code", "known_error": "In our tests on over 100 crystals, our DFT code's and VASP's mean charges of an element differed by 0.01 e in the median, and by about 0.3 e at most, in perchlorates, where our DFT code's match a calculation with all the electrons."}, "notes": ["A Bader charge is not an oxidation state: in a salt it's usually smaller, and in an alloy it also counts how the atoms share the space.", "Our own script averages the atoms' charges, and gives any maximum of the density on a bond between two like atoms of a non-metal or metalloid to those atoms.", "The remaining notes are on the crystal's structure and ground state.", "The gap in r²SCAN is typically 20 to 30% too narrow, by our tests."], "values": {"mean_charges_e": {"Sr": 1.71, "Al": 2.57, "Ge": 2.51, "O": -1.49}, "mean_basin_volumes_Å3": {"Sr": 18.3, "Al": 3.6, "Ge": 8.0, "O": 18.3}}, "structure": {"cell": {"a": 13.394, "b": 13.324, "c": 8.585, "beta": 100.21}, "sites": [["Sr", "8f", 0.1857, 0.25, 0.198], ["Al", "8f", 0.0798, 0.367, 0.5143], ["Al", "8f", 0.1363, 0.0759, 0.8885], ["Ge", "8f", 0.0798, 0.1345, 0.5119], ["Ge", "8f", 0.1384, 0.4239, 0.8914], ["O", "8f", 0.051, 0.1312, 0.9962], ["O", "8f", 0.0515, 0.3701, 0.9961], ["O", "8f", 0.1084, 0.2511, 0.4352], ["O", "8f", 0.1241, 0.0533, 0.3818], ["O", "8f", 0.1276, 0.4474, 0.3845], ["O", "8f", 0.1459, 0.1285, 0.7055], ["O", "8f", 0.1454, 0.3709, 0.7088], ["O", "8f", 0.2489, 0.1265, 0.9986]], "relaxed_in": "r²SCAN", "starting_structure": "a guess, made by putting other elements into another crystal's structure, and relaxing or resizing it with learned potentials"}, "ground_state": {"method": "r²SCAN", "program": "our DFT code", "energy_above_hull_meV_per_atom": 12, "magnetic_order": "none"}, "run_times": {"this_property": ["Our DFT code, r²SCAN single point with Bader charges (52 atoms, 60 k-points): 27 s on 16 vCPUs (AMD EPYC)."]}}